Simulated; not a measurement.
{"series": "Defects on a site of N in β-Si3N4, at the charge +1", "what_changes": "the guest", "about": "These values are gathered from the members' own records, and the series may have further members that aren't given here. A pair of members is compared in the methods that have both. The methods disagree on it if two put it in opposite orders, each by more than any stated margin, and it's otherwise too close to tell if one is within that margin. Signs are counted likewise. A percentage is null where the mean size is within the margin. Agreement between methods doesn't show that they're right.", "quantities": [{"quantity": "the relaxation volume with the Fermi level tied to the conduction band's edge, in Å³", "methods_and_checks": ["Plane-wave PAW DFT, from supercells' stresses, with each method on its own lattice. Against measurements, and as a share of their mean size, HSE06 missed the volumes of 12 dopants in Si, Ge, GaAs and diamond by 20% on average, the pressure shifts of 16 levels in Si, Ge, GaAs and InP by 19%, and the traceless dipoles of 6 defects in Si and diamond by 26%, with every clear sign right. Most of those levels' shifts are largely the band's own. No other host was checked, and so no oxide or nitride."], "members": [{"member": "C on a site of N", "HSE06": 3.6, "DD-r²SCAN": 3.7, "r²SCAN": 4.0}, {"member": "Ge on a site of N", "HSE06": 18.7, "DD-r²SCAN": 18.5, "r²SCAN": 18.8}, {"member": "O on a site of N", "HSE06": 1.1, "DD-r²SCAN": 1.0, "r²SCAN": 1.2}, {"member": "S on a site of N", "HSE06": 13.8, "DD-r²SCAN": 13.8, "r²SCAN": 14.0}, {"member": "Se on a site of N", "HSE06": 13.6, "DD-r²SCAN": 13.7, "r²SCAN": 14.0}, {"member": "Si on a site of N", "HSE06": 17.7, "DD-r²SCAN": 17.6, "r²SCAN": 17.9}, {"member": "a vacancy of N", "HSE06": -0.7, "DD-r²SCAN": -0.5, "r²SCAN": -0.2}], "agreement": {"margin": 0.7, "all methods": {"on_each_member's_sign": {"agree": 6, "disagree": 0, "too_close_to_tell": 1}, "on_each_pair's_order": {"agree": 20, "disagree": 0, "too_close_to_tell": 1}}, "DD-r²SCAN against HSE06": {"on_each_member's_sign": {"agree": 6, "disagree": 0, "too_close_to_tell": 1}, "on_each_pair's_order": {"agree": 20, "disagree": 0, "too_close_to_tell": 1}, "mean_difference": 0.0, "mean_absolute_difference_as_percent_of_the_mean_size": 1.2, "mean_absolute_difference_in_changes_between_members_as_percent_of_their_mean_size": 1.8}, "r²SCAN against HSE06": {"on_each_member's_sign": {"agree": 6, "disagree": 0, "too_close_to_tell": 1}, "on_each_pair's_order": {"agree": 20, "disagree": 0, "too_close_to_tell": 1}, "mean_difference": 0.271, "mean_absolute_difference_as_percent_of_the_mean_size": 2.7, "mean_absolute_difference_in_changes_between_members_as_percent_of_their_mean_size": 2.0}}}]}